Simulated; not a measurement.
{"series": "Thermal ALD on ScSi(010) with SiH2Cl2", "what_changes": "the metal's precursor", "about": "These values are gathered from the members' own records, and the series may have further members that aren't given here. A pair of members is compared in the methods that have both. The methods disagree on it if two put it in opposite orders, each by more than any stated margin, and it's otherwise too close to tell if one is within that margin. Signs are counted likewise. A percentage is null where the mean size is within the margin. Agreement between methods doesn't show that they're right.", "quantities": [{"quantity": "the lowest temperature at which the film grows, limited or not, in K", "methods_and_checks": ["Our own mean-field simulations of thermal ALD on one face of the film, every 25 °C from 50 to 650 °C, with rate constants from plane-wave DFT: rev-vdW-DF2's structures and vibrations, and each functional's single points. Doses are 10 Pa of the precursor for 2 s and 100 Pa of each co-reactant for 10 s. optB88-vdW is close kin to rev-vdW-DF2, and RPBE has no dispersion, which can give a molecule a false barrier to landing. The model has only the film's own surface and buries free carbon only where a quantity says so, so it can miss the decomposition that ends a real window. It assumes that by-products never return, so that an uphill cycle can run, that a dose of Si or B limits itself, and that just one layer of a compound film can react in a cycle, and mixes freely. It also assumes that H and a co-reactant's own species don't crowd the precursor's, though in DFT's layers they do. Many windows rest on that, so a note gives rev-vdW-DF2's value with shared crowding where it differs. Each cycle has its own list of steps, whose choice can change a carbon-bearing precursor's growth hundreds of times, and decide whether there is any. A full layer can jam, since a step's products need their whole size in it, which can give a false lack of growth. Growth can be very sensitive to those sizes: making one residue 7% smaller cut one cycle's a hundredfold, and giving fragments that differ only in H their own sizes, in place of one, moved some onsets by over 200 K, in several functionals alike. Growth counts as the film's where it's near its composition, the precursor doesn't go on depositing with its residues, and no one foreign solid stays favoured, with over one atom a nm² of its foreign elements on the face, through all the doses (in unlimited growth, the precursor's) of the last cycle, or of most of the last ones where they swing. One usually is after some dose, so a real film may be impure. Growth doesn't count as self-limited where a longer dose of the precursor, or of a co-reactant with Al or Zn, was found to raise the deposit steeply, to several layers. All four functionals put every checked deposition from a halide, a carbonyl or RuO4 too far uphill, by about half of its enthalpy's mean size, so a lack of growth, or etching, may be false even where they agree. This model missed our pass mark against published processes (70% of each outcome right, and temperatures within 50 K, better than guessing their median and 75% in order). So did an earlier version, whose cases guided its changes. It ran at its own doses, on flat faces, and is fitted to no case, but wasn't built blind to any. Growth counted, self-limited or not, at any temperature that the paper tried, unless one foreign solid stayed favoured. The figures are rev-vdW-DF2's. Its new cases are too few for a pass. Of 6 processes that grew the metal, it grew it in 3, but all of those are just old cases with one more dose. In 6 that grew an oxide or a nitride, it grew no metal, but nothing else either. For 7 precursors, its temperatures of decomposition were a mean 219 K from the published ones (42% of the absolute temperature; +162 K with its sign), or 120 K (23%; +40 K) if their carbon can become graphite, against 85 K for guessing their median. Many of the published ones are only upper bounds, and one is disputed. On the old cases, which are no test of the changes, it grew the metal in 19 of the 24 that did (RPBE in 4, and rev-vdW-DF2 in 2 if every adsorbate crowds every other), and wrongly in 3 of the 11 that didn't. It was off by 78 K (16%; +58 K) in 18 lowest reported temperatures of growth, against 47 K for guessing, and by 267 K (50%; +255 K) in 8 of decomposition, or 126 K (24%; +37 K) with graphite, against 86 K. Temperatures outside 50 to 650 °C count as those ends, and without graphite 9 of the 15 precursors didn't decompose below 650 °C. Most of the processes that grew the metal burn the ligands of Ru, Rh or Ir, and none confirms the model's growth from a chloride, or of a silicide or an aluminide. The model also missed our pass mark on published processes for Co, Cu, Ni, Pt, W and four nitrides, with no silicide or aluminide among them. They were listed beforehand, but the model was then changed after runs on closely related cycles, and a few weren't calculated. In rev-vdW-DF2 it grew the metal in 13 of 15 that did (7 if every adsorbate crowds every other, and 4 in RPBE), though two of those were only a Cu precursor's own decomposition. The count stayed at 13 until more of nitrogen's steps were added, which made it 14, but that came after these results had been seen, so the gain is no test. It grew the metal in just 2 of 12 more that had been set aside as poorer tests. It grew a conducting nitride in 2 of 10 that did, and only from 450 °C. Of 28 that gave an oxide, another nitride or nothing, it wrongly grew the conductor in 11 (4 with that crowding), and nothing in 14. With O₂ or O₃ as the only co-reactant, all 12 processes of Co, Cu, Ni and W really gave oxides, but it gave the metal in 7. It was off by a mean 122 K (23% of the absolute temperature; +89 K with its sign) in 11 lowest reported temperatures of growth, most of all on the nitrides, against 79 K for guessing their median. In 11 temperatures of decomposition, many only bounds and none on Cu or Ni, it was off by 264 K (51%; +264 K), or 135 K (26%; +84 K) with graphite, against 66 K. Those figures count as 650 °C the 2 that didn't grow below that, and the 7 that didn't decompose (1 with graphite)."], "members": [{"member": "Sc(Me-amd)3", "note": "None up to 923 K in rev-vdW-DF2, r²SCAN+rVV10, optB88-vdW and RPBE. The precursor's carbon has no sink in the model's main runs, so any that stays shuts the face, and limits the growth by assumption. A lack of deposition by the precursor alone, or a window's upper end, is therefore no sign that it's stable. In the other limit, if its carbon can also become graphite with no barrier, which may be too easy, the precursor alone first goes on depositing at 475 °C in rev-vdW-DF2. Only bare C atoms and chains become graphite, so any other fragments can jam the face, and delay that by over 100 K."}, {"member": "Sc(Me-amd)Cp2", "note": "None up to 923 K in rev-vdW-DF2, r²SCAN+rVV10, optB88-vdW and RPBE. As the precursor lands, a ligand already lets go of much of its hold on the metal, so its binding includes that, and its first barriers aren't those of the whole molecule. Whether a search finds such a form is partly chance, and can make similar precursors' binding differ by over 2 eV. The precursor's carbon has no sink in the model's main runs, so any that stays shuts the face, and limits the growth by assumption. A lack of deposition by the precursor alone, or a window's upper end, is therefore no sign that it's stable. In the other limit, if its carbon can also become graphite with no barrier, which may be too easy, the precursor alone first goes on depositing at 450 °C in rev-vdW-DF2. Only bare C atoms and chains become graphite, so any other fragments can jam the face, and delay that by over 100 K."}, {"member": "Sc(MeCp)3", "note": "None up to 923 K in rev-vdW-DF2, r²SCAN+rVV10, optB88-vdW and RPBE. Any metal from the precursor by itself grows at this compound face's rates, though it would soon cover the face, so such growth may be false. As the precursor lands, a ligand already lets go of much of its hold on the metal, so its binding includes that, and its first barriers aren't those of the whole molecule. Whether a search finds such a form is partly chance, and can make similar precursors' binding differ by over 2 eV. The precursor's carbon has no sink in the model's main runs, so any that stays shuts the face, and limits the growth by assumption. A lack of deposition by the precursor alone, or a window's upper end, is therefore no sign that it's stable. In the other limit, if its carbon can also become graphite with no barrier, which may be too easy, the precursor alone first goes on depositing at 325 °C in rev-vdW-DF2. Only bare C atoms and chains become graphite, so any other fragments can jam the face, and delay that by over 100 K."}, {"member": "Sc(N(CH3)2)3", "note": "None up to 923 K in rev-vdW-DF2, r²SCAN+rVV10, optB88-vdW and RPBE. The cycles already deposit from 673 K in optB88-vdW (solid SiC) and 673 K in RPBE (solid SiC), and only the favouring of that solid keeps this from counting. How much of it would form wasn't calculated. Any metal from the precursor by itself grows at this compound face's rates, though it would soon cover the face, so such growth may be false. The precursor's carbon has no sink in the model's main runs, so any that stays shuts the face, and limits the growth by assumption. A lack of deposition by the precursor alone, or a window's upper end, is therefore no sign that it's stable. In the other limit, if its carbon can also become graphite with no barrier, which may be too easy, the precursor alone first goes on depositing at 425 °C in rev-vdW-DF2. Only bare C atoms and chains become graphite, so any other fragments can jam the face, and delay that by over 100 K."}, {"member": "Sc(acac)3", "note": "None up to 923 K in rev-vdW-DF2, r²SCAN+rVV10, optB88-vdW and RPBE. As the precursor lands, a ligand already lets go of much of its hold on the metal, so its binding includes that, and its first barriers aren't those of the whole molecule. Whether a search finds such a form is partly chance, and can make similar precursors' binding differ by over 2 eV. The precursor's carbon has no sink in the model's main runs, so any that stays shuts the face, and limits the growth by assumption. A lack of deposition by the precursor alone, or a window's upper end, is therefore no sign that it's stable. In the other limit, if its carbon can also become graphite with no barrier, which may be too easy, the precursor alone still stops up to 650 °C in rev-vdW-DF2. Other residues, or fragments that don't reach bare C, can still shut the face, so that is no sign of stability either."}, {"member": "ScBr3", "note": "With shared crowding, none. In rev-vdW-DF2 ScBr3's dose is over 10,000 times its vapour pressure at 50 to 325 °C, so it would probably just condense there. The model doesn't let it, so any growth there may be false.", "rev-vdW-DF2": 823.0, "r²SCAN+rVV10": 898.0, "optB88-vdW": 823.0, "RPBE": 923.0}, {"member": "ScCl3", "note": "None up to 923 K in rev-vdW-DF2, r²SCAN+rVV10, optB88-vdW and RPBE. In rev-vdW-DF2 ScCl3's dose is over 10,000 times its vapour pressure at 50 to 350 °C, so it would probably just condense there. The model doesn't let it, so any growth there may be false. Near or below the simulated amounts of Cl*, DFT's layers rebuild the face or react, so their saturation is unsure, and a real face may go on reacting."}, {"member": "ScCp2Cl", "note": "None up to 923 K in rev-vdW-DF2, r²SCAN+rVV10, optB88-vdW and RPBE. The precursor's carbon has no sink in the model's main runs, so any that stays shuts the face, and limits the growth by assumption. A lack of deposition by the precursor alone, or a window's upper end, is therefore no sign that it's stable. In the other limit, if its carbon can also become graphite with no barrier, which may be too easy, the precursor alone first goes on depositing at 400 °C in rev-vdW-DF2. Only bare C atoms and chains become graphite, so any other fragments can jam the face, and delay that by over 100 K. Near or below the simulated amounts of Cl*, DFT's layers rebuild the face or react, so their saturation is unsure, and a real face may go on reacting."}, {"member": "ScCp3", "note": "None up to 923 K in rev-vdW-DF2, r²SCAN+rVV10, optB88-vdW and RPBE. As the precursor lands, a ligand already lets go of much of its hold on the metal, so its binding includes that, and its first barriers aren't those of the whole molecule. Whether a search finds such a form is partly chance, and can make similar precursors' binding differ by over 2 eV. The precursor's carbon has no sink in the model's main runs, so any that stays shuts the face, and limits the growth by assumption. A lack of deposition by the precursor alone, or a window's upper end, is therefore no sign that it's stable. In the other limit, if its carbon can also become graphite with no barrier, which may be too easy, the precursor alone first goes on depositing at 425 °C in rev-vdW-DF2. Only bare C atoms and chains become graphite, so any other fragments can jam the face, and delay that by over 100 K."}, {"member": "ScI3", "note": "With shared crowding, none. In rev-vdW-DF2 ScI3's dose is over 10,000 times its vapour pressure at 50 to 325 °C, so it would probably just condense there. The model doesn't let it, so any growth there may be false.", "rev-vdW-DF2": 773.0, "r²SCAN+rVV10": 873.0, "optB88-vdW": 773.0, "RPBE": 848.0}], "agreement": {"margin": 25.0, "all methods but RPBE": {"on_each_member's_sign": {"agree": 2, "disagree": 0}, "on_each_pair's_order": {"agree": 0, "disagree": 0, "too_close_to_tell": 1}}, "all methods": {"on_each_member's_sign": {"agree": 2, "disagree": 0}, "on_each_pair's_order": {"agree": 0, "disagree": 0, "too_close_to_tell": 1}}, "r²SCAN+rVV10 against rev-vdW-DF2": {"on_each_member's_sign": {"agree": 2, "disagree": 0}, "on_each_pair's_order": {"agree": 0, "disagree": 0, "too_close_to_tell": 1}, "mean_difference": 87.5, "mean_absolute_difference_as_percent_of_the_mean_size": 11.0, "mean_absolute_difference_in_changes_between_members_as_percent_of_their_mean_size": 50.0}, "optB88-vdW against rev-vdW-DF2": {"on_each_member's_sign": {"agree": 2, "disagree": 0}, "on_each_pair's_order": {"agree": 1, "disagree": 0}, "mean_difference": 0.0, "mean_absolute_difference_as_percent_of_the_mean_size": 0.0, "mean_absolute_difference_in_changes_between_members_as_percent_of_their_mean_size": 0.0}, "RPBE against rev-vdW-DF2": {"on_each_member's_sign": {"agree": 2, "disagree": 0}, "on_each_pair's_order": {"agree": 1, "disagree": 0}, "mean_difference": 87.5, "mean_absolute_difference_as_percent_of_the_mean_size": 11.0, "mean_absolute_difference_in_changes_between_members_as_percent_of_their_mean_size": 50.0}}}, {"quantity": "the lowest temperature at which the precursor by itself goes on depositing its metal, or a carbide, nitride, oxide or phosphide of it, in K", "methods_and_checks": ["Our own mean-field simulations of thermal ALD on one face of the film, every 25 °C from 50 to 650 °C, with rate constants from plane-wave DFT: rev-vdW-DF2's structures and vibrations, and each functional's single points. Doses are 10 Pa of the precursor for 2 s and 100 Pa of each co-reactant for 10 s. optB88-vdW is close kin to rev-vdW-DF2, and RPBE has no dispersion, which can give a molecule a false barrier to landing. The model has only the film's own surface and buries free carbon only where a quantity says so, so it can miss the decomposition that ends a real window. It assumes that by-products never return, so that an uphill cycle can run, that a dose of Si or B limits itself, and that just one layer of a compound film can react in a cycle, and mixes freely. It also assumes that H and a co-reactant's own species don't crowd the precursor's, though in DFT's layers they do. Many windows rest on that, so a note gives rev-vdW-DF2's value with shared crowding where it differs. Each cycle has its own list of steps, whose choice can change a carbon-bearing precursor's growth hundreds of times, and decide whether there is any. A full layer can jam, since a step's products need their whole size in it, which can give a false lack of growth. Growth can be very sensitive to those sizes: making one residue 7% smaller cut one cycle's a hundredfold, and giving fragments that differ only in H their own sizes, in place of one, moved some onsets by over 200 K, in several functionals alike. Growth counts as the film's where it's near its composition, the precursor doesn't go on depositing with its residues, and no one foreign solid stays favoured, with over one atom a nm² of its foreign elements on the face, through all the doses (in unlimited growth, the precursor's) of the last cycle, or of most of the last ones where they swing. One usually is after some dose, so a real film may be impure. Growth doesn't count as self-limited where a longer dose of the precursor, or of a co-reactant with Al or Zn, was found to raise the deposit steeply, to several layers. All four functionals put every checked deposition from a halide, a carbonyl or RuO4 too far uphill, by about half of its enthalpy's mean size, so a lack of growth, or etching, may be false even where they agree. This model missed our pass mark against published processes (70% of each outcome right, and temperatures within 50 K, better than guessing their median and 75% in order). So did an earlier version, whose cases guided its changes. It ran at its own doses, on flat faces, and is fitted to no case, but wasn't built blind to any. Growth counted, self-limited or not, at any temperature that the paper tried, unless one foreign solid stayed favoured. The figures are rev-vdW-DF2's. Its new cases are too few for a pass. Of 6 processes that grew the metal, it grew it in 3, but all of those are just old cases with one more dose. In 6 that grew an oxide or a nitride, it grew no metal, but nothing else either. For 7 precursors, its temperatures of decomposition were a mean 219 K from the published ones (42% of the absolute temperature; +162 K with its sign), or 120 K (23%; +40 K) if their carbon can become graphite, against 85 K for guessing their median. Many of the published ones are only upper bounds, and one is disputed. On the old cases, which are no test of the changes, it grew the metal in 19 of the 24 that did (RPBE in 4, and rev-vdW-DF2 in 2 if every adsorbate crowds every other), and wrongly in 3 of the 11 that didn't. It was off by 78 K (16%; +58 K) in 18 lowest reported temperatures of growth, against 47 K for guessing, and by 267 K (50%; +255 K) in 8 of decomposition, or 126 K (24%; +37 K) with graphite, against 86 K. Temperatures outside 50 to 650 °C count as those ends, and without graphite 9 of the 15 precursors didn't decompose below 650 °C. Most of the processes that grew the metal burn the ligands of Ru, Rh or Ir, and none confirms the model's growth from a chloride, or of a silicide or an aluminide. The model also missed our pass mark on published processes for Co, Cu, Ni, Pt, W and four nitrides, with no silicide or aluminide among them. They were listed beforehand, but the model was then changed after runs on closely related cycles, and a few weren't calculated. In rev-vdW-DF2 it grew the metal in 13 of 15 that did (7 if every adsorbate crowds every other, and 4 in RPBE), though two of those were only a Cu precursor's own decomposition. The count stayed at 13 until more of nitrogen's steps were added, which made it 14, but that came after these results had been seen, so the gain is no test. It grew the metal in just 2 of 12 more that had been set aside as poorer tests. It grew a conducting nitride in 2 of 10 that did, and only from 450 °C. Of 28 that gave an oxide, another nitride or nothing, it wrongly grew the conductor in 11 (4 with that crowding), and nothing in 14. With O₂ or O₃ as the only co-reactant, all 12 processes of Co, Cu, Ni and W really gave oxides, but it gave the metal in 7. It was off by a mean 122 K (23% of the absolute temperature; +89 K with its sign) in 11 lowest reported temperatures of growth, most of all on the nitrides, against 79 K for guessing their median. In 11 temperatures of decomposition, many only bounds and none on Cu or Ni, it was off by 264 K (51%; +264 K), or 135 K (26%; +84 K) with graphite, against 66 K. Those figures count as 650 °C the 2 that didn't grow below that, and the 7 that didn't decompose (1 with graphite)."], "members": [{"member": "Sc(Me-amd)3", "note": "No temperature can be given in rev-vdW-DF2, r²SCAN+rVV10, optB88-vdW and RPBE. With shared crowding, 748 K. The precursor's carbon has no sink in the model's main runs, so any that stays shuts the face, and limits the growth by assumption. A lack of deposition by the precursor alone, or a window's upper end, is therefore no sign that it's stable. In the other limit, if its carbon can also become graphite with no barrier, which may be too easy, the precursor alone first goes on depositing at 475 °C in rev-vdW-DF2. Only bare C atoms and chains become graphite, so any other fragments can jam the face, and delay that by over 100 K."}, {"member": "Sc(Me-amd)Cp2", "note": "No temperature can be given in rev-vdW-DF2, r²SCAN+rVV10, optB88-vdW and RPBE. As the precursor lands, a ligand already lets go of much of its hold on the metal, so its binding includes that, and its first barriers aren't those of the whole molecule. Whether a search finds such a form is partly chance, and can make similar precursors' binding differ by over 2 eV. The precursor's carbon has no sink in the model's main runs, so any that stays shuts the face, and limits the growth by assumption. A lack of deposition by the precursor alone, or a window's upper end, is therefore no sign that it's stable. In the other limit, if its carbon can also become graphite with no barrier, which may be too easy, the precursor alone first goes on depositing at 450 °C in rev-vdW-DF2. Only bare C atoms and chains become graphite, so any other fragments can jam the face, and delay that by over 100 K."}, {"member": "Sc(MeCp)3", "note": "No temperature can be given in r²SCAN+rVV10 and RPBE. With shared crowding, 623 K. Any metal from the precursor by itself grows at this compound face's rates, though it would soon cover the face, so such growth may be false. As the precursor lands, a ligand already lets go of much of its hold on the metal, so its binding includes that, and its first barriers aren't those of the whole molecule. Whether a search finds such a form is partly chance, and can make similar precursors' binding differ by over 2 eV. The precursor's carbon has no sink in the model's main runs, so any that stays shuts the face, and limits the growth by assumption. A lack of deposition by the precursor alone, or a window's upper end, is therefore no sign that it's stable. In the other limit, if its carbon can also become graphite with no barrier, which may be too easy, the precursor alone first goes on depositing at 325 °C in rev-vdW-DF2. Only bare C atoms and chains become graphite, so any other fragments can jam the face, and delay that by over 100 K.", "rev-vdW-DF2": 923.0, "optB88-vdW": 748.0}, {"member": "Sc(N(CH3)2)3", "note": "With shared crowding, 673 K. Any metal from the precursor by itself grows at this compound face's rates, though it would soon cover the face, so such growth may be false. The precursor's carbon has no sink in the model's main runs, so any that stays shuts the face, and limits the growth by assumption. A lack of deposition by the precursor alone, or a window's upper end, is therefore no sign that it's stable. In the other limit, if its carbon can also become graphite with no barrier, which may be too easy, the precursor alone first goes on depositing at 425 °C in rev-vdW-DF2. Only bare C atoms and chains become graphite, so any other fragments can jam the face, and delay that by over 100 K.", "rev-vdW-DF2": 698.0, "r²SCAN+rVV10": 773.0, "optB88-vdW": 698.0, "RPBE": 698.0}, {"member": "Sc(acac)3", "note": "No temperature can be given in rev-vdW-DF2, r²SCAN+rVV10, optB88-vdW and RPBE. With shared crowding, 898 K. As the precursor lands, a ligand already lets go of much of its hold on the metal, so its binding includes that, and its first barriers aren't those of the whole molecule. Whether a search finds such a form is partly chance, and can make similar precursors' binding differ by over 2 eV. The precursor's carbon has no sink in the model's main runs, so any that stays shuts the face, and limits the growth by assumption. A lack of deposition by the precursor alone, or a window's upper end, is therefore no sign that it's stable. In the other limit, if its carbon can also become graphite with no barrier, which may be too easy, the precursor alone still stops up to 650 °C in rev-vdW-DF2. Other residues, or fragments that don't reach bare C, can still shut the face, so that is no sign of stability either."}, {"member": "ScBr3", "note": "None up to 923 K in rev-vdW-DF2, r²SCAN+rVV10, optB88-vdW and RPBE. In rev-vdW-DF2 ScBr3's dose is over 10,000 times its vapour pressure at 50 to 325 °C, so it would probably just condense there. The model doesn't let it, so any growth there may be false."}, {"member": "ScCl3", "note": "None up to 923 K in rev-vdW-DF2, r²SCAN+rVV10, optB88-vdW and RPBE. In rev-vdW-DF2 ScCl3's dose is over 10,000 times its vapour pressure at 50 to 350 °C, so it would probably just condense there. The model doesn't let it, so any growth there may be false. Near or below the simulated amounts of Cl*, DFT's layers rebuild the face or react, so their saturation is unsure, and a real face may go on reacting."}, {"member": "ScCp2Cl", "note": "No temperature can be given in rev-vdW-DF2, r²SCAN+rVV10, optB88-vdW and RPBE. The precursor's carbon has no sink in the model's main runs, so any that stays shuts the face, and limits the growth by assumption. A lack of deposition by the precursor alone, or a window's upper end, is therefore no sign that it's stable. In the other limit, if its carbon can also become graphite with no barrier, which may be too easy, the precursor alone first goes on depositing at 400 °C in rev-vdW-DF2. Only bare C atoms and chains become graphite, so any other fragments can jam the face, and delay that by over 100 K. Near or below the simulated amounts of Cl*, DFT's layers rebuild the face or react, so their saturation is unsure, and a real face may go on reacting."}, {"member": "ScCp3", "note": "No temperature can be given in rev-vdW-DF2, r²SCAN+rVV10, optB88-vdW and RPBE. As the precursor lands, a ligand already lets go of much of its hold on the metal, so its binding includes that, and its first barriers aren't those of the whole molecule. Whether a search finds such a form is partly chance, and can make similar precursors' binding differ by over 2 eV. The precursor's carbon has no sink in the model's main runs, so any that stays shuts the face, and limits the growth by assumption. A lack of deposition by the precursor alone, or a window's upper end, is therefore no sign that it's stable. In the other limit, if its carbon can also become graphite with no barrier, which may be too easy, the precursor alone first goes on depositing at 425 °C in rev-vdW-DF2. Only bare C atoms and chains become graphite, so any other fragments can jam the face, and delay that by over 100 K."}, {"member": "ScI3", "note": "None up to 923 K in rev-vdW-DF2, r²SCAN+rVV10, optB88-vdW and RPBE. In rev-vdW-DF2 ScI3's dose is over 10,000 times its vapour pressure at 50 to 325 °C, so it would probably just condense there. The model doesn't let it, so any growth there may be false."}], "agreement": {"margin": 25.0, "all methods but RPBE": {"on_each_member's_sign": {"agree": 2, "disagree": 0}, "on_each_pair's_order": {"agree": 1, "disagree": 0}}, "all methods": {"on_each_member's_sign": {"agree": 2, "disagree": 0}, "on_each_pair's_order": {"agree": 1, "disagree": 0}}, "optB88-vdW against rev-vdW-DF2": {"on_each_member's_sign": {"agree": 2, "disagree": 0}, "on_each_pair's_order": {"agree": 1, "disagree": 0}, "mean_difference": -87.5, "mean_absolute_difference_as_percent_of_the_mean_size": 10.8, "mean_absolute_difference_in_changes_between_members_as_percent_of_their_mean_size": 77.8}}}, {"quantity": "the lowest temperature at which one dose of the precursor by itself leaves a C atom a nm² in broken ligands, in K", "methods_and_checks": ["Our own mean-field simulations of thermal ALD on one face of the film, every 25 °C from 50 to 650 °C, with rate constants from plane-wave DFT: rev-vdW-DF2's structures and vibrations, and each functional's single points. Doses are 10 Pa of the precursor for 2 s and 100 Pa of each co-reactant for 10 s. optB88-vdW is close kin to rev-vdW-DF2, and RPBE has no dispersion, which can give a molecule a false barrier to landing. The model has only the film's own surface and buries free carbon only where a quantity says so, so it can miss the decomposition that ends a real window. It assumes that by-products never return, so that an uphill cycle can run, that a dose of Si or B limits itself, and that just one layer of a compound film can react in a cycle, and mixes freely. It also assumes that H and a co-reactant's own species don't crowd the precursor's, though in DFT's layers they do. Many windows rest on that, so a note gives rev-vdW-DF2's value with shared crowding where it differs. Each cycle has its own list of steps, whose choice can change a carbon-bearing precursor's growth hundreds of times, and decide whether there is any. A full layer can jam, since a step's products need their whole size in it, which can give a false lack of growth. Growth can be very sensitive to those sizes: making one residue 7% smaller cut one cycle's a hundredfold, and giving fragments that differ only in H their own sizes, in place of one, moved some onsets by over 200 K, in several functionals alike. Growth counts as the film's where it's near its composition, the precursor doesn't go on depositing with its residues, and no one foreign solid stays favoured, with over one atom a nm² of its foreign elements on the face, through all the doses (in unlimited growth, the precursor's) of the last cycle, or of most of the last ones where they swing. One usually is after some dose, so a real film may be impure. Growth doesn't count as self-limited where a longer dose of the precursor, or of a co-reactant with Al or Zn, was found to raise the deposit steeply, to several layers. All four functionals put every checked deposition from a halide, a carbonyl or RuO4 too far uphill, by about half of its enthalpy's mean size, so a lack of growth, or etching, may be false even where they agree. This model missed our pass mark against published processes (70% of each outcome right, and temperatures within 50 K, better than guessing their median and 75% in order). So did an earlier version, whose cases guided its changes. It ran at its own doses, on flat faces, and is fitted to no case, but wasn't built blind to any. Growth counted, self-limited or not, at any temperature that the paper tried, unless one foreign solid stayed favoured. The figures are rev-vdW-DF2's. Its new cases are too few for a pass. Of 6 processes that grew the metal, it grew it in 3, but all of those are just old cases with one more dose. In 6 that grew an oxide or a nitride, it grew no metal, but nothing else either. For 7 precursors, its temperatures of decomposition were a mean 219 K from the published ones (42% of the absolute temperature; +162 K with its sign), or 120 K (23%; +40 K) if their carbon can become graphite, against 85 K for guessing their median. Many of the published ones are only upper bounds, and one is disputed. On the old cases, which are no test of the changes, it grew the metal in 19 of the 24 that did (RPBE in 4, and rev-vdW-DF2 in 2 if every adsorbate crowds every other), and wrongly in 3 of the 11 that didn't. It was off by 78 K (16%; +58 K) in 18 lowest reported temperatures of growth, against 47 K for guessing, and by 267 K (50%; +255 K) in 8 of decomposition, or 126 K (24%; +37 K) with graphite, against 86 K. Temperatures outside 50 to 650 °C count as those ends, and without graphite 9 of the 15 precursors didn't decompose below 650 °C. Most of the processes that grew the metal burn the ligands of Ru, Rh or Ir, and none confirms the model's growth from a chloride, or of a silicide or an aluminide. The model also missed our pass mark on published processes for Co, Cu, Ni, Pt, W and four nitrides, with no silicide or aluminide among them. They were listed beforehand, but the model was then changed after runs on closely related cycles, and a few weren't calculated. In rev-vdW-DF2 it grew the metal in 13 of 15 that did (7 if every adsorbate crowds every other, and 4 in RPBE), though two of those were only a Cu precursor's own decomposition. The count stayed at 13 until more of nitrogen's steps were added, which made it 14, but that came after these results had been seen, so the gain is no test. It grew the metal in just 2 of 12 more that had been set aside as poorer tests. It grew a conducting nitride in 2 of 10 that did, and only from 450 °C. Of 28 that gave an oxide, another nitride or nothing, it wrongly grew the conductor in 11 (4 with that crowding), and nothing in 14. With O₂ or O₃ as the only co-reactant, all 12 processes of Co, Cu, Ni and W really gave oxides, but it gave the metal in 7. It was off by a mean 122 K (23% of the absolute temperature; +89 K with its sign) in 11 lowest reported temperatures of growth, most of all on the nitrides, against 79 K for guessing their median. In 11 temperatures of decomposition, many only bounds and none on Cu or Ni, it was off by 264 K (51%; +264 K), or 135 K (26%; +84 K) with graphite, against 66 K. Those figures count as 650 °C the 2 that didn't grow below that, and the 7 that didn't decompose (1 with graphite)."], "members": [{"member": "Sc(Me-amd)3", "note": "None up to 923 K in RPBE. Perhaps lower in rev-vdW-DF2, r²SCAN+rVV10 and optB88-vdW. With shared crowding, 473 K. The precursor's carbon has no sink in the model's main runs, so any that stays shuts the face, and limits the growth by assumption. A lack of deposition by the precursor alone, or a window's upper end, is therefore no sign that it's stable. In the other limit, if its carbon can also become graphite with no barrier, which may be too easy, the precursor alone first goes on depositing at 475 °C in rev-vdW-DF2. Only bare C atoms and chains become graphite, so any other fragments can jam the face, and delay that by over 100 K.", "rev-vdW-DF2": 323.0, "r²SCAN+rVV10": 323.0, "optB88-vdW": 323.0}, {"member": "Sc(Me-amd)Cp2", "note": "None up to 923 K in RPBE. With shared crowding, 548 K. As the precursor lands, a ligand already lets go of much of its hold on the metal, so its binding includes that, and its first barriers aren't those of the whole molecule. Whether a search finds such a form is partly chance, and can make similar precursors' binding differ by over 2 eV. The precursor's carbon has no sink in the model's main runs, so any that stays shuts the face, and limits the growth by assumption. A lack of deposition by the precursor alone, or a window's upper end, is therefore no sign that it's stable. In the other limit, if its carbon can also become graphite with no barrier, which may be too easy, the precursor alone first goes on depositing at 450 °C in rev-vdW-DF2. Only bare C atoms and chains become graphite, so any other fragments can jam the face, and delay that by over 100 K.", "rev-vdW-DF2": 523.0, "r²SCAN+rVV10": 548.0, "optB88-vdW": 523.0}, {"member": "Sc(MeCp)3", "note": "None up to 923 K in RPBE. Perhaps lower in rev-vdW-DF2, r²SCAN+rVV10 and optB88-vdW. With shared crowding, 373 K. Any metal from the precursor by itself grows at this compound face's rates, though it would soon cover the face, so such growth may be false. As the precursor lands, a ligand already lets go of much of its hold on the metal, so its binding includes that, and its first barriers aren't those of the whole molecule. Whether a search finds such a form is partly chance, and can make similar precursors' binding differ by over 2 eV. The precursor's carbon has no sink in the model's main runs, so any that stays shuts the face, and limits the growth by assumption. A lack of deposition by the precursor alone, or a window's upper end, is therefore no sign that it's stable. In the other limit, if its carbon can also become graphite with no barrier, which may be too easy, the precursor alone first goes on depositing at 325 °C in rev-vdW-DF2. Only bare C atoms and chains become graphite, so any other fragments can jam the face, and delay that by over 100 K.", "rev-vdW-DF2": 323.0, "r²SCAN+rVV10": 323.0, "optB88-vdW": 323.0}, {"member": "Sc(N(CH3)2)3", "note": "Perhaps lower in rev-vdW-DF2, r²SCAN+rVV10, optB88-vdW and RPBE. Any metal from the precursor by itself grows at this compound face's rates, though it would soon cover the face, so such growth may be false. The precursor's carbon has no sink in the model's main runs, so any that stays shuts the face, and limits the growth by assumption. A lack of deposition by the precursor alone, or a window's upper end, is therefore no sign that it's stable. In the other limit, if its carbon can also become graphite with no barrier, which may be too easy, the precursor alone first goes on depositing at 425 °C in rev-vdW-DF2. Only bare C atoms and chains become graphite, so any other fragments can jam the face, and delay that by over 100 K.", "rev-vdW-DF2": 323.0, "r²SCAN+rVV10": 323.0, "optB88-vdW": 323.0, "RPBE": 323.0}, {"member": "Sc(acac)3", "note": "Perhaps lower in rev-vdW-DF2, r²SCAN+rVV10, optB88-vdW and RPBE. As the precursor lands, a ligand already lets go of much of its hold on the metal, so its binding includes that, and its first barriers aren't those of the whole molecule. Whether a search finds such a form is partly chance, and can make similar precursors' binding differ by over 2 eV. The precursor's carbon has no sink in the model's main runs, so any that stays shuts the face, and limits the growth by assumption. A lack of deposition by the precursor alone, or a window's upper end, is therefore no sign that it's stable. In the other limit, if its carbon can also become graphite with no barrier, which may be too easy, the precursor alone still stops up to 650 °C in rev-vdW-DF2. Other residues, or fragments that don't reach bare C, can still shut the face, so that is no sign of stability either.", "rev-vdW-DF2": 323.0, "r²SCAN+rVV10": 323.0, "optB88-vdW": 323.0, "RPBE": 323.0}, {"member": "ScCp2Cl", "note": "Perhaps lower in rev-vdW-DF2, r²SCAN+rVV10, optB88-vdW and RPBE. The precursor's carbon has no sink in the model's main runs, so any that stays shuts the face, and limits the growth by assumption. A lack of deposition by the precursor alone, or a window's upper end, is therefore no sign that it's stable. In the other limit, if its carbon can also become graphite with no barrier, which may be too easy, the precursor alone first goes on depositing at 400 °C in rev-vdW-DF2. Only bare C atoms and chains become graphite, so any other fragments can jam the face, and delay that by over 100 K. Near or below the simulated amounts of Cl*, DFT's layers rebuild the face or react, so their saturation is unsure, and a real face may go on reacting.", "rev-vdW-DF2": 323.0, "r²SCAN+rVV10": 323.0, "optB88-vdW": 323.0, "RPBE": 323.0}, {"member": "ScCp3", "note": "Perhaps lower in rev-vdW-DF2, r²SCAN+rVV10, optB88-vdW and RPBE. As the precursor lands, a ligand already lets go of much of its hold on the metal, so its binding includes that, and its first barriers aren't those of the whole molecule. Whether a search finds such a form is partly chance, and can make similar precursors' binding differ by over 2 eV. The precursor's carbon has no sink in the model's main runs, so any that stays shuts the face, and limits the growth by assumption. A lack of deposition by the precursor alone, or a window's upper end, is therefore no sign that it's stable. In the other limit, if its carbon can also become graphite with no barrier, which may be too easy, the precursor alone first goes on depositing at 425 °C in rev-vdW-DF2. Only bare C atoms and chains become graphite, so any other fragments can jam the face, and delay that by over 100 K.", "rev-vdW-DF2": 323.0, "r²SCAN+rVV10": 323.0, "optB88-vdW": 323.0, "RPBE": 323.0}], "agreement": {"margin": 25.0, "all methods but RPBE": {"on_each_member's_sign": {"agree": 7, "disagree": 0}, "on_each_pair's_order": {"agree": 6, "disagree": 0, "too_close_to_tell": 15}}, "all methods": {"on_each_member's_sign": {"agree": 7, "disagree": 0}, "on_each_pair's_order": {"agree": 6, "disagree": 0, "too_close_to_tell": 15}}, "r²SCAN+rVV10 against rev-vdW-DF2": {"on_each_member's_sign": {"agree": 7, "disagree": 0}, "on_each_pair's_order": {"agree": 6, "disagree": 0, "too_close_to_tell": 15}, "mean_difference": 3.57, "mean_absolute_difference_as_percent_of_the_mean_size": 1.0, "mean_absolute_difference_in_changes_between_members_as_percent_of_their_mean_size": 12.5}, "optB88-vdW against rev-vdW-DF2": {"on_each_member's_sign": {"agree": 7, "disagree": 0}, "on_each_pair's_order": {"agree": 6, "disagree": 0, "too_close_to_tell": 15}, "mean_difference": 0.0, "mean_absolute_difference_as_percent_of_the_mean_size": 0.0, "mean_absolute_difference_in_changes_between_members_as_percent_of_their_mean_size": 0.0}, "RPBE against rev-vdW-DF2": {"on_each_member's_sign": {"agree": 4, "disagree": 0}, "on_each_pair's_order": {"agree": 0, "disagree": 0, "too_close_to_tell": 6}, "mean_difference": 0.0, "mean_absolute_difference_as_percent_of_the_mean_size": 0.0, "mean_absolute_difference_in_changes_between_members_as_percent_of_their_mean_size": null}}}, {"quantity": "the lowest temperature at which the precursor by itself goes on depositing if its carbon can also become graphite with no barrier, in K", "methods_and_checks": ["Our own mean-field simulations of thermal ALD on one face of the film, every 25 °C from 50 to 650 °C, with rate constants from plane-wave DFT: rev-vdW-DF2's structures and vibrations, and each functional's single points. Doses are 10 Pa of the precursor for 2 s and 100 Pa of each co-reactant for 10 s. optB88-vdW is close kin to rev-vdW-DF2, and RPBE has no dispersion, which can give a molecule a false barrier to landing. The model has only the film's own surface and buries free carbon only where a quantity says so, so it can miss the decomposition that ends a real window. It assumes that by-products never return, so that an uphill cycle can run, that a dose of Si or B limits itself, and that just one layer of a compound film can react in a cycle, and mixes freely. It also assumes that H and a co-reactant's own species don't crowd the precursor's, though in DFT's layers they do. Many windows rest on that, so a note gives rev-vdW-DF2's value with shared crowding where it differs. Each cycle has its own list of steps, whose choice can change a carbon-bearing precursor's growth hundreds of times, and decide whether there is any. A full layer can jam, since a step's products need their whole size in it, which can give a false lack of growth. Growth can be very sensitive to those sizes: making one residue 7% smaller cut one cycle's a hundredfold, and giving fragments that differ only in H their own sizes, in place of one, moved some onsets by over 200 K, in several functionals alike. Growth counts as the film's where it's near its composition, the precursor doesn't go on depositing with its residues, and no one foreign solid stays favoured, with over one atom a nm² of its foreign elements on the face, through all the doses (in unlimited growth, the precursor's) of the last cycle, or of most of the last ones where they swing. One usually is after some dose, so a real film may be impure. Growth doesn't count as self-limited where a longer dose of the precursor, or of a co-reactant with Al or Zn, was found to raise the deposit steeply, to several layers. All four functionals put every checked deposition from a halide, a carbonyl or RuO4 too far uphill, by about half of its enthalpy's mean size, so a lack of growth, or etching, may be false even where they agree. This model missed our pass mark against published processes (70% of each outcome right, and temperatures within 50 K, better than guessing their median and 75% in order). So did an earlier version, whose cases guided its changes. It ran at its own doses, on flat faces, and is fitted to no case, but wasn't built blind to any. Growth counted, self-limited or not, at any temperature that the paper tried, unless one foreign solid stayed favoured. The figures are rev-vdW-DF2's. Its new cases are too few for a pass. Of 6 processes that grew the metal, it grew it in 3, but all of those are just old cases with one more dose. In 6 that grew an oxide or a nitride, it grew no metal, but nothing else either. For 7 precursors, its temperatures of decomposition were a mean 219 K from the published ones (42% of the absolute temperature; +162 K with its sign), or 120 K (23%; +40 K) if their carbon can become graphite, against 85 K for guessing their median. Many of the published ones are only upper bounds, and one is disputed. On the old cases, which are no test of the changes, it grew the metal in 19 of the 24 that did (RPBE in 4, and rev-vdW-DF2 in 2 if every adsorbate crowds every other), and wrongly in 3 of the 11 that didn't. It was off by 78 K (16%; +58 K) in 18 lowest reported temperatures of growth, against 47 K for guessing, and by 267 K (50%; +255 K) in 8 of decomposition, or 126 K (24%; +37 K) with graphite, against 86 K. Temperatures outside 50 to 650 °C count as those ends, and without graphite 9 of the 15 precursors didn't decompose below 650 °C. Most of the processes that grew the metal burn the ligands of Ru, Rh or Ir, and none confirms the model's growth from a chloride, or of a silicide or an aluminide. The model also missed our pass mark on published processes for Co, Cu, Ni, Pt, W and four nitrides, with no silicide or aluminide among them. They were listed beforehand, but the model was then changed after runs on closely related cycles, and a few weren't calculated. In rev-vdW-DF2 it grew the metal in 13 of 15 that did (7 if every adsorbate crowds every other, and 4 in RPBE), though two of those were only a Cu precursor's own decomposition. The count stayed at 13 until more of nitrogen's steps were added, which made it 14, but that came after these results had been seen, so the gain is no test. It grew the metal in just 2 of 12 more that had been set aside as poorer tests. It grew a conducting nitride in 2 of 10 that did, and only from 450 °C. Of 28 that gave an oxide, another nitride or nothing, it wrongly grew the conductor in 11 (4 with that crowding), and nothing in 14. With O₂ or O₃ as the only co-reactant, all 12 processes of Co, Cu, Ni and W really gave oxides, but it gave the metal in 7. It was off by a mean 122 K (23% of the absolute temperature; +89 K with its sign) in 11 lowest reported temperatures of growth, most of all on the nitrides, against 79 K for guessing their median. In 11 temperatures of decomposition, many only bounds and none on Cu or Ni, it was off by 264 K (51%; +264 K), or 135 K (26%; +84 K) with graphite, against 66 K. Those figures count as 650 °C the 2 that didn't grow below that, and the 7 that didn't decompose (1 with graphite)."], "members": [{"member": "Sc(Me-amd)3", "note": "No temperature can be given in RPBE. With shared crowding, 773 K. The precursor's carbon has no sink in the model's main runs, so any that stays shuts the face, and limits the growth by assumption. A lack of deposition by the precursor alone, or a window's upper end, is therefore no sign that it's stable. In the other limit, if its carbon can also become graphite with no barrier, which may be too easy, the precursor alone first goes on depositing at 475 °C in rev-vdW-DF2. Only bare C atoms and chains become graphite, so any other fragments can jam the face, and delay that by over 100 K.", "rev-vdW-DF2": 748.0, "r²SCAN+rVV10": 823.0, "optB88-vdW": 773.0}, {"member": "Sc(Me-amd)Cp2", "note": "No temperature can be given in RPBE. As the precursor lands, a ligand already lets go of much of its hold on the metal, so its binding includes that, and its first barriers aren't those of the whole molecule. Whether a search finds such a form is partly chance, and can make similar precursors' binding differ by over 2 eV. The precursor's carbon has no sink in the model's main runs, so any that stays shuts the face, and limits the growth by assumption. A lack of deposition by the precursor alone, or a window's upper end, is therefore no sign that it's stable. In the other limit, if its carbon can also become graphite with no barrier, which may be too easy, the precursor alone first goes on depositing at 450 °C in rev-vdW-DF2. Only bare C atoms and chains become graphite, so any other fragments can jam the face, and delay that by over 100 K.", "rev-vdW-DF2": 723.0, "r²SCAN+rVV10": 798.0, "optB88-vdW": 773.0}, {"member": "Sc(MeCp)3", "note": "No temperature can be given in RPBE. With shared crowding, 623 K. Any metal from the precursor by itself grows at this compound face's rates, though it would soon cover the face, so such growth may be false. As the precursor lands, a ligand already lets go of much of its hold on the metal, so its binding includes that, and its first barriers aren't those of the whole molecule. Whether a search finds such a form is partly chance, and can make similar precursors' binding differ by over 2 eV. The precursor's carbon has no sink in the model's main runs, so any that stays shuts the face, and limits the growth by assumption. A lack of deposition by the precursor alone, or a window's upper end, is therefore no sign that it's stable. In the other limit, if its carbon can also become graphite with no barrier, which may be too easy, the precursor alone first goes on depositing at 325 °C in rev-vdW-DF2. Only bare C atoms and chains become graphite, so any other fragments can jam the face, and delay that by over 100 K.", "rev-vdW-DF2": 598.0, "r²SCAN+rVV10": 623.0, "optB88-vdW": 573.0}, {"member": "Sc(N(CH3)2)3", "note": "With shared crowding, 673 K. Any metal from the precursor by itself grows at this compound face's rates, though it would soon cover the face, so such growth may be false. The precursor's carbon has no sink in the model's main runs, so any that stays shuts the face, and limits the growth by assumption. A lack of deposition by the precursor alone, or a window's upper end, is therefore no sign that it's stable. In the other limit, if its carbon can also become graphite with no barrier, which may be too easy, the precursor alone first goes on depositing at 425 °C in rev-vdW-DF2. Only bare C atoms and chains become graphite, so any other fragments can jam the face, and delay that by over 100 K.", "rev-vdW-DF2": 698.0, "r²SCAN+rVV10": 748.0, "optB88-vdW": 673.0, "RPBE": 698.0}, {"member": "Sc(acac)3", "note": "No temperature can be given in rev-vdW-DF2, r²SCAN+rVV10 and optB88-vdW. As the precursor lands, a ligand already lets go of much of its hold on the metal, so its binding includes that, and its first barriers aren't those of the whole molecule. Whether a search finds such a form is partly chance, and can make similar precursors' binding differ by over 2 eV. The precursor's carbon has no sink in the model's main runs, so any that stays shuts the face, and limits the growth by assumption. A lack of deposition by the precursor alone, or a window's upper end, is therefore no sign that it's stable. In the other limit, if its carbon can also become graphite with no barrier, which may be too easy, the precursor alone still stops up to 650 °C in rev-vdW-DF2. Other residues, or fragments that don't reach bare C, can still shut the face, so that is no sign of stability either.", "RPBE": 898.0}, {"member": "ScCp2Cl", "note": "With shared crowding, 748 K. The precursor's carbon has no sink in the model's main runs, so any that stays shuts the face, and limits the growth by assumption. A lack of deposition by the precursor alone, or a window's upper end, is therefore no sign that it's stable. In the other limit, if its carbon can also become graphite with no barrier, which may be too easy, the precursor alone first goes on depositing at 400 °C in rev-vdW-DF2. Only bare C atoms and chains become graphite, so any other fragments can jam the face, and delay that by over 100 K. Near or below the simulated amounts of Cl*, DFT's layers rebuild the face or react, so their saturation is unsure, and a real face may go on reacting.", "rev-vdW-DF2": 673.0, "r²SCAN+rVV10": 748.0, "optB88-vdW": 698.0, "RPBE": 773.0}, {"member": "ScCp3", "note": "As the precursor lands, a ligand already lets go of much of its hold on the metal, so its binding includes that, and its first barriers aren't those of the whole molecule. Whether a search finds such a form is partly chance, and can make similar precursors' binding differ by over 2 eV. The precursor's carbon has no sink in the model's main runs, so any that stays shuts the face, and limits the growth by assumption. A lack of deposition by the precursor alone, or a window's upper end, is therefore no sign that it's stable. In the other limit, if its carbon can also become graphite with no barrier, which may be too easy, the precursor alone first goes on depositing at 425 °C in rev-vdW-DF2. Only bare C atoms and chains become graphite, so any other fragments can jam the face, and delay that by over 100 K.", "rev-vdW-DF2": 698.0, "r²SCAN+rVV10": 748.0, "optB88-vdW": 673.0, "RPBE": 698.0}], "agreement": {"margin": 25.0, "all methods but RPBE": {"on_each_member's_sign": {"agree": 6, "disagree": 0}, "on_each_pair's_order": {"agree": 9, "disagree": 0, "too_close_to_tell": 6}}, "all methods": {"on_each_member's_sign": {"agree": 6, "disagree": 0}, "on_each_pair's_order": {"agree": 9, "disagree": 0, "too_close_to_tell": 6}}, "r²SCAN+rVV10 against rev-vdW-DF2": {"on_each_member's_sign": {"agree": 6, "disagree": 0}, "on_each_pair's_order": {"agree": 9, "disagree": 0, "too_close_to_tell": 6}, "mean_difference": 58.3, "mean_absolute_difference_as_percent_of_the_mean_size": 8.5, "mean_absolute_difference_in_changes_between_members_as_percent_of_their_mean_size": 38.9}, "optB88-vdW against rev-vdW-DF2": {"on_each_member's_sign": {"agree": 6, "disagree": 0}, "on_each_pair's_order": {"agree": 9, "disagree": 0, "too_close_to_tell": 6}, "mean_difference": 4.17, "mean_absolute_difference_as_percent_of_the_mean_size": 4.2, "mean_absolute_difference_in_changes_between_members_as_percent_of_their_mean_size": 63.9}, "RPBE against rev-vdW-DF2": {"on_each_member's_sign": {"agree": 3, "disagree": 0}, "on_each_pair's_order": {"agree": 0, "disagree": 0, "too_close_to_tell": 3}, "mean_difference": 33.3, "mean_absolute_difference_as_percent_of_the_mean_size": 4.8, "mean_absolute_difference_in_changes_between_members_as_percent_of_their_mean_size": null}}}, {"quantity": "the width of the film's window of self-limited growth up to 400 °C, in K (25 for each temperature in it)", "methods_and_checks": ["Our own mean-field simulations of thermal ALD on one face of the film, every 25 °C from 50 to 650 °C, with rate constants from plane-wave DFT: rev-vdW-DF2's structures and vibrations, and each functional's single points. Doses are 10 Pa of the precursor for 2 s and 100 Pa of each co-reactant for 10 s. optB88-vdW is close kin to rev-vdW-DF2, and RPBE has no dispersion, which can give a molecule a false barrier to landing. The model has only the film's own surface and buries free carbon only where a quantity says so, so it can miss the decomposition that ends a real window. It assumes that by-products never return, so that an uphill cycle can run, that a dose of Si or B limits itself, and that just one layer of a compound film can react in a cycle, and mixes freely. It also assumes that H and a co-reactant's own species don't crowd the precursor's, though in DFT's layers they do. Many windows rest on that, so a note gives rev-vdW-DF2's value with shared crowding where it differs. Each cycle has its own list of steps, whose choice can change a carbon-bearing precursor's growth hundreds of times, and decide whether there is any. A full layer can jam, since a step's products need their whole size in it, which can give a false lack of growth. Growth can be very sensitive to those sizes: making one residue 7% smaller cut one cycle's a hundredfold, and giving fragments that differ only in H their own sizes, in place of one, moved some onsets by over 200 K, in several functionals alike. Growth counts as the film's where it's near its composition, the precursor doesn't go on depositing with its residues, and no one foreign solid stays favoured, with over one atom a nm² of its foreign elements on the face, through all the doses (in unlimited growth, the precursor's) of the last cycle, or of most of the last ones where they swing. One usually is after some dose, so a real film may be impure. Growth doesn't count as self-limited where a longer dose of the precursor, or of a co-reactant with Al or Zn, was found to raise the deposit steeply, to several layers. All four functionals put every checked deposition from a halide, a carbonyl or RuO4 too far uphill, by about half of its enthalpy's mean size, so a lack of growth, or etching, may be false even where they agree. This model missed our pass mark against published processes (70% of each outcome right, and temperatures within 50 K, better than guessing their median and 75% in order). So did an earlier version, whose cases guided its changes. It ran at its own doses, on flat faces, and is fitted to no case, but wasn't built blind to any. Growth counted, self-limited or not, at any temperature that the paper tried, unless one foreign solid stayed favoured. The figures are rev-vdW-DF2's. Its new cases are too few for a pass. Of 6 processes that grew the metal, it grew it in 3, but all of those are just old cases with one more dose. In 6 that grew an oxide or a nitride, it grew no metal, but nothing else either. For 7 precursors, its temperatures of decomposition were a mean 219 K from the published ones (42% of the absolute temperature; +162 K with its sign), or 120 K (23%; +40 K) if their carbon can become graphite, against 85 K for guessing their median. Many of the published ones are only upper bounds, and one is disputed. On the old cases, which are no test of the changes, it grew the metal in 19 of the 24 that did (RPBE in 4, and rev-vdW-DF2 in 2 if every adsorbate crowds every other), and wrongly in 3 of the 11 that didn't. It was off by 78 K (16%; +58 K) in 18 lowest reported temperatures of growth, against 47 K for guessing, and by 267 K (50%; +255 K) in 8 of decomposition, or 126 K (24%; +37 K) with graphite, against 86 K. Temperatures outside 50 to 650 °C count as those ends, and without graphite 9 of the 15 precursors didn't decompose below 650 °C. Most of the processes that grew the metal burn the ligands of Ru, Rh or Ir, and none confirms the model's growth from a chloride, or of a silicide or an aluminide. The model also missed our pass mark on published processes for Co, Cu, Ni, Pt, W and four nitrides, with no silicide or aluminide among them. They were listed beforehand, but the model was then changed after runs on closely related cycles, and a few weren't calculated. In rev-vdW-DF2 it grew the metal in 13 of 15 that did (7 if every adsorbate crowds every other, and 4 in RPBE), though two of those were only a Cu precursor's own decomposition. The count stayed at 13 until more of nitrogen's steps were added, which made it 14, but that came after these results had been seen, so the gain is no test. It grew the metal in just 2 of 12 more that had been set aside as poorer tests. It grew a conducting nitride in 2 of 10 that did, and only from 450 °C. Of 28 that gave an oxide, another nitride or nothing, it wrongly grew the conductor in 11 (4 with that crowding), and nothing in 14. With O₂ or O₃ as the only co-reactant, all 12 processes of Co, Cu, Ni and W really gave oxides, but it gave the metal in 7. It was off by a mean 122 K (23% of the absolute temperature; +89 K with its sign) in 11 lowest reported temperatures of growth, most of all on the nitrides, against 79 K for guessing their median. In 11 temperatures of decomposition, many only bounds and none on Cu or Ni, it was off by 264 K (51%; +264 K), or 135 K (26%; +84 K) with graphite, against 66 K. Those figures count as 650 °C the 2 that didn't grow below that, and the 7 that didn't decompose (1 with graphite)."], "members": [{"member": "Sc(Me-amd)3", "note": "The precursor's carbon has no sink in the model's main runs, so any that stays shuts the face, and limits the growth by assumption. A lack of deposition by the precursor alone, or a window's upper end, is therefore no sign that it's stable. In the other limit, if its carbon can also become graphite with no barrier, which may be too easy, the precursor alone first goes on depositing at 475 °C in rev-vdW-DF2. Only bare C atoms and chains become graphite, so any other fragments can jam the face, and delay that by over 100 K.", "rev-vdW-DF2": 0.0, "r²SCAN+rVV10": 0.0, "optB88-vdW": 0.0, "RPBE": 0.0}, {"member": "Sc(Me-amd)Cp2", "note": "As the precursor lands, a ligand already lets go of much of its hold on the metal, so its binding includes that, and its first barriers aren't those of the whole molecule. Whether a search finds such a form is partly chance, and can make similar precursors' binding differ by over 2 eV. The precursor's carbon has no sink in the model's main runs, so any that stays shuts the face, and limits the growth by assumption. A lack of deposition by the precursor alone, or a window's upper end, is therefore no sign that it's stable. In the other limit, if its carbon can also become graphite with no barrier, which may be too easy, the precursor alone first goes on depositing at 450 °C in rev-vdW-DF2. Only bare C atoms and chains become graphite, so any other fragments can jam the face, and delay that by over 100 K.", "rev-vdW-DF2": 0.0, "r²SCAN+rVV10": 0.0, "optB88-vdW": 0.0, "RPBE": 0.0}, {"member": "Sc(MeCp)3", "note": "Any metal from the precursor by itself grows at this compound face's rates, though it would soon cover the face, so such growth may be false. As the precursor lands, a ligand already lets go of much of its hold on the metal, so its binding includes that, and its first barriers aren't those of the whole molecule. Whether a search finds such a form is partly chance, and can make similar precursors' binding differ by over 2 eV. The precursor's carbon has no sink in the model's main runs, so any that stays shuts the face, and limits the growth by assumption. A lack of deposition by the precursor alone, or a window's upper end, is therefore no sign that it's stable. In the other limit, if its carbon can also become graphite with no barrier, which may be too easy, the precursor alone first goes on depositing at 325 °C in rev-vdW-DF2. Only bare C atoms and chains become graphite, so any other fragments can jam the face, and delay that by over 100 K.", "rev-vdW-DF2": 0.0, "r²SCAN+rVV10": 0.0, "optB88-vdW": 0.0, "RPBE": 0.0}, {"member": "Sc(N(CH3)2)3", "note": "Any metal from the precursor by itself grows at this compound face's rates, though it would soon cover the face, so such growth may be false. The precursor's carbon has no sink in the model's main runs, so any that stays shuts the face, and limits the growth by assumption. A lack of deposition by the precursor alone, or a window's upper end, is therefore no sign that it's stable. In the other limit, if its carbon can also become graphite with no barrier, which may be too easy, the precursor alone first goes on depositing at 425 °C in rev-vdW-DF2. Only bare C atoms and chains become graphite, so any other fragments can jam the face, and delay that by over 100 K.", "rev-vdW-DF2": 0.0, "r²SCAN+rVV10": 0.0, "optB88-vdW": 0.0, "RPBE": 0.0}, {"member": "Sc(acac)3", "note": "As the precursor lands, a ligand already lets go of much of its hold on the metal, so its binding includes that, and its first barriers aren't those of the whole molecule. Whether a search finds such a form is partly chance, and can make similar precursors' binding differ by over 2 eV. The precursor's carbon has no sink in the model's main runs, so any that stays shuts the face, and limits the growth by assumption. A lack of deposition by the precursor alone, or a window's upper end, is therefore no sign that it's stable. In the other limit, if its carbon can also become graphite with no barrier, which may be too easy, the precursor alone still stops up to 650 °C in rev-vdW-DF2. Other residues, or fragments that don't reach bare C, can still shut the face, so that is no sign of stability either.", "rev-vdW-DF2": 0.0, "r²SCAN+rVV10": 0.0, "optB88-vdW": 0.0, "RPBE": 0.0}, {"member": "ScBr3", "note": "In rev-vdW-DF2 ScBr3's dose is over 10,000 times its vapour pressure at 50 to 325 °C, so it would probably just condense there. The model doesn't let it, so any growth there may be false.", "rev-vdW-DF2": 0.0, "r²SCAN+rVV10": 0.0, "optB88-vdW": 0.0, "RPBE": 0.0}, {"member": "ScCl3", "note": "In rev-vdW-DF2 ScCl3's dose is over 10,000 times its vapour pressure at 50 to 350 °C, so it would probably just condense there. The model doesn't let it, so any growth there may be false. Near or below the simulated amounts of Cl*, DFT's layers rebuild the face or react, so their saturation is unsure, and a real face may go on reacting.", "rev-vdW-DF2": 0.0, "r²SCAN+rVV10": 0.0, "optB88-vdW": 0.0, "RPBE": 0.0}, {"member": "ScCp2Cl", "note": "The precursor's carbon has no sink in the model's main runs, so any that stays shuts the face, and limits the growth by assumption. A lack of deposition by the precursor alone, or a window's upper end, is therefore no sign that it's stable. In the other limit, if its carbon can also become graphite with no barrier, which may be too easy, the precursor alone first goes on depositing at 400 °C in rev-vdW-DF2. Only bare C atoms and chains become graphite, so any other fragments can jam the face, and delay that by over 100 K. Near or below the simulated amounts of Cl*, DFT's layers rebuild the face or react, so their saturation is unsure, and a real face may go on reacting.", "rev-vdW-DF2": 0.0, "r²SCAN+rVV10": 0.0, "optB88-vdW": 0.0, "RPBE": 0.0}, {"member": "ScCp3", "note": "As the precursor lands, a ligand already lets go of much of its hold on the metal, so its binding includes that, and its first barriers aren't those of the whole molecule. Whether a search finds such a form is partly chance, and can make similar precursors' binding differ by over 2 eV. The precursor's carbon has no sink in the model's main runs, so any that stays shuts the face, and limits the growth by assumption. A lack of deposition by the precursor alone, or a window's upper end, is therefore no sign that it's stable. In the other limit, if its carbon can also become graphite with no barrier, which may be too easy, the precursor alone first goes on depositing at 425 °C in rev-vdW-DF2. Only bare C atoms and chains become graphite, so any other fragments can jam the face, and delay that by over 100 K.", "rev-vdW-DF2": 0.0, "r²SCAN+rVV10": 0.0, "optB88-vdW": 0.0, "RPBE": 0.0}, {"member": "ScI3", "note": "In rev-vdW-DF2 ScI3's dose is over 10,000 times its vapour pressure at 50 to 325 °C, so it would probably just condense there. The model doesn't let it, so any growth there may be false.", "rev-vdW-DF2": 0.0, "r²SCAN+rVV10": 0.0, "optB88-vdW": 0.0, "RPBE": 0.0}], "agreement": {"margin": 25.0, "all methods but RPBE": {"on_each_member's_sign": {"agree": 0, "disagree": 0, "too_close_to_tell": 10}, "on_each_pair's_order": {"agree": 0, "disagree": 0, "too_close_to_tell": 45}}, "all methods": {"on_each_member's_sign": {"agree": 0, "disagree": 0, "too_close_to_tell": 10}, "on_each_pair's_order": {"agree": 0, "disagree": 0, "too_close_to_tell": 45}}, "r²SCAN+rVV10 against rev-vdW-DF2": {"on_each_member's_sign": {"agree": 0, "disagree": 0, "too_close_to_tell": 10}, "on_each_pair's_order": {"agree": 0, "disagree": 0, "too_close_to_tell": 45}, "mean_difference": 0.0, "mean_absolute_difference_as_percent_of_the_mean_size": null, "mean_absolute_difference_in_changes_between_members_as_percent_of_their_mean_size": null}, "optB88-vdW against rev-vdW-DF2": {"on_each_member's_sign": {"agree": 0, "disagree": 0, "too_close_to_tell": 10}, "on_each_pair's_order": {"agree": 0, "disagree": 0, "too_close_to_tell": 45}, "mean_difference": 0.0, "mean_absolute_difference_as_percent_of_the_mean_size": null, "mean_absolute_difference_in_changes_between_members_as_percent_of_their_mean_size": null}, "RPBE against rev-vdW-DF2": {"on_each_member's_sign": {"agree": 0, "disagree": 0, "too_close_to_tell": 10}, "on_each_pair's_order": {"agree": 0, "disagree": 0, "too_close_to_tell": 45}, "mean_difference": 0.0, "mean_absolute_difference_as_percent_of_the_mean_size": null, "mean_absolute_difference_in_changes_between_members_as_percent_of_their_mean_size": null}}}]}